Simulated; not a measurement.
{"formula": "Sc4Ir3Ag", "space_group": "P4/mmm", "property": "plasma frequency and Fermi velocity", "method": {"name": "r²SCAN", "program": "The DFT code and BoltzTraP2 26.3.1", "known_error": "In our tests on 28 metals, its plasma frequencies missed the measured ones by 13% in the median and were mostly too high, most of all in the magnets Fe and FeSn, at 1.7 and 2.6 times the measured."}, "notes": ["BoltzTraP2 interpolated the bands from 2310 irreducible k-points. The sums over the Fermi surface are at 300 K, without spin–orbit coupling. The plasma frequency is Drude's, unscreened. All electrons are taken to have one mean free path λ, which isn't calculated. Correlations that make electrons heavier are left out."], "values": {"plasma_frequency_eV": 3.74, "rms_fermi_velocity_1e5_m_per_s": 5.26, "resistivity_times_mean_free_path_1e-16_ohm_m2": 20.2, "lowest_plasma_frequency_eV": 3.59, "highest_plasma_frequency_eV": 4.02, "resistivity_times_mean_free_path_along_best_axis_1e-16_ohm_m2": 17.5, "resistivity_times_mean_free_path_along_worst_axis_1e-16_ohm_m2": 22.0}, "structure": {"cell": {"a": 3.176, "c": 13.823}, "sites": [["Sc", "2g", 0, 0, 0.1185], ["Sc", "2g", 0, 0, 0.3565], ["Ir", "1c", 0.5, 0.5, 0], ["Ir", "2h", 0.5, 0.5, 0.241], ["Ag", "1d", 0.5, 0.5, 0.5]], "relaxed_in": "r²SCAN", "starting_structure": "a guess, made by putting other elements into another crystal's structure, and relaxing or resizing it with learned potentials"}, "ground_state": {"method": "r²SCAN", "program": "dft", "energy_above_hull_meV_per_atom": 0, "magnetic_order": "none"}, "notes_on_the_results": {"notes": ["The plasma frequency is 3.59 eV in the ab plane and 4.02 along c, with a root mean square of 3.74. On their own k-mesh, these sums have 0.34 states per eV and atom at the Fermi level.", "The resistivity times λ is 22.0 × 10⁻¹⁶ Ω m² in the ab plane and 17.5 along c, with a harmonic mean of 20.2."]}, "run_times": {"this_property": ["r²SCAN single point with band energies, 2 runs (8 atoms, 288 k-points): 14 s (bands at 70 k-points) and 21 s (bands at 156 k-points) on 4 vCPUs (AMD EPYC).", "r²SCAN single point with band energies, 8 runs (8 atoms, 288 k-points): from 12 s (bands at 320 k-points) to 27 s (bands at 1,155 k-points) on 16 vCPUs (AMD EPYC), summing to 2.1 min.", "BoltzTraP2, band interpolation and Boltzmann transport, 5 runs (8 atoms): from 11 s (10 bands, 156 irreducible k-points) to 63 s (10 bands, 2,310 irreducible k-points) on 4 vCPUs (AMD EPYC), summing to 1.9 min.", "Together these used 44 vCPU-minutes."]}}